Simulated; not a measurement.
{"material": "Fm-3m La(100) on Pca2₁ Bi₂MoO₆(100)", "family": "metals on semiconductors and insulators", "design": {"substrate": "Bi2MoO6", "film": "La Fm-3m", "fit": 1}, "method": "One abrupt interface between two stoichiometric slabs in vacuum, at 0 K, with the film strained to the substrate. Indices are on the axes of each space group's standard setting. Each crystal was relaxed beforehand in r²SCAN+rVV10 in VASP. The learned potential PET-MAD ranked its faces and endings, and with D3 chose the arrangement, and but for magnetic metals and some other magnets set the film's thinning and inner displacements and each slab's far face, which DFT holds as they are. r²SCAN+rVV10 in our DFT code (PAW, 480 eV, dipole correction) relaxed up to 6 Å on each side of the interface, and the same atoms of each slab alone, for up to three pairs of endings. The values are those of the pair with the highest work of separation less the cost of its two cuts, which is the potential's less what the bare slabs gain in DFT. Band edges are those of the unstrained bulk crystals in HSE06, plus any spin–orbit shift from r²SCAN in VASP, lined up by the atoms' potentials in each slab's middle, and followed to the interface along any field there.", "check_against_measurements": {"summary": "The barriers were compared with published measurements on 249 pairs, whatever face was measured and with a pair's two barriers related by its measured gap, and were 0.45 eV off for electrons and 0.53 for holes (root mean square), with the largest misses on wide gaps. Their differences between two substrates under one metal beat predicting none, though for electrons only narrowly without the gaps of over 5 eV, but those between two metals on one substrate didn't: they were 0.44 eV off against 0.38, though 70% of those measured at 0.2 eV or more had the right sign. The works were compared with those of 62 pairs, mostly from liquid drops on ceramics or glass and then raised by 28% (the median by which the solid metals' calculated surface energies exceed their liquids' measured surface tensions), and were 0.76 J/m² too high on average, most of all on nitrides, SiC and diamond, and their differences were worse than predicting none (1.04 against 0.54 J/m²). The dipole is unchecked. Where two metals' barriers were calculated to differ by 0.65 eV or more, the measured difference was typically a third of that, so a ranking of metals is the calculation's, and may not hold in real contacts. The 25 electron barriers that were calculated at 0.6 eV or less, with 1.5 eV or more for holes, were 0.5 eV too low on average. About a fifth of the library was added after this comparison: most of its magnets, ordered alloys and semimetals, every crystal of over 24 atoms, and those with Pr, Nd or a noble gas. Eleven electron barriers with those metals, seven of them Cr's, were then 0.77 eV off, or 0.43 without Cr on BN, which was 2.2 eV too low. Three more were stopped unfinished.", "properties": {"electron barrier": {"bar": "missed, with an error in a change of substrate of 0.63 eV, against a bar of 0.40 and 1.31 for predicting no change", "least_change_taken_as_resolved": "0.65 eV"}, "hole barrier": {"bar": "missed, with an error in a change of substrate of 0.80 eV, against a bar of 0.40 and 1.71 for predicting no change", "least_change_taken_as_resolved": "0.8 eV"}}, "failed": {"a barrier's change between two metals on one substrate": "an error of 0.44 eV, against a bar of 0.40 and 0.38 for predicting no change", "work of separation": "an error in a change of 1.04 J/m², against a bar of 0.45 and 0.54 for predicting no change"}}, "known_limit": "Against measurements of liquid metals on crystals with a gap, this method's works of separation did worse than predicting no change. They are those of ideal, clean faces, and can be many times the measured ones, above all on diamond, SiC and nitrides.", "warnings": ["Only those faces of Bi₂MoO₆ that have small cells were tried, so it may have one of lower energy.", "Nothing tests how far the two crystals would react in time, or whether this interface could be grown. Other faces, endings or oxygen contents can give very different values."], "caution": "Some of these results are doubtful; see the notes after them.", "substrate": {"formula": "Bi2MoO6", "space_group": "Pca2_1", "lattice_lengths_A": [5.474, 16.184, 5.473], "face": "(100)", "cells_in_the_ending": 1, "outer_planes_before_relaxing": "O₃, O at 0.6 Å, Bi₂O₂ at 1.4 Å, Bi₂Mo₂ at 1.7 Å (the cut goes through a plane of O₆, and leaves it partly filled, with O₃)", "on_the_relaxed_bare_face": "each element's outermost atom lies at a depth of 0.0 Å for O, 0.8 Å for Bi and 1.3 Å for Mo", "hse06_gap_eV": 3.05, "r2scan_rvv10_gap_without_spin_orbit_coupling_eV": 2.25, "spin_orbit_coupling_included": true, "bare_ionisation_energy_eV": 7.75, "bare_electron_affinity_eV": 4.71}, "film": {"formula": "La", "space_group": "Fm-3m", "lattice_lengths_A": [5.255, 5.255, 5.255], "face": "(100)", "cells_in_the_ending": 1, "outer_planes_before_relaxing": "La, La at 2.6 Å", "note": "The lattice lengths are the unstrained crystal's, and the bare levels the strained film's.", "bare_work_function_eV": 2.71}, "fit": "6 cells of La(100) on 1 of Bi₂MoO₆(100), with [001] along [001], in 88.6 Å² and 156 atoms; the film is strained by +4.2% and +2.7% in the plane and −7.3% along its normal", "values": {"electron_barrier_eV": -0.01, "hole_barrier_eV": 3.05, "work_of_separation_J_per_m2": 3.62, "shortest_distance_across_A": 2.22, "interface_dipole_eV": -1.99}, "standard_errors": {"electron_barrier_eV": 0.2, "hole_barrier_eV": 0.2, "interface_dipole_eV": 0.2}, "definitions": {"electron_barrier_eV": "The substrate's conduction edge less the Fermi level.", "hole_barrier_eV": "The Fermi level less the substrate's valence edge.", "work_of_separation_J_per_m2": "The energy to part the interface into two relaxed slabs, with the film still strained.", "shortest_distance_across_A": "The shortest distance between an atom of the substrate and one of the film.", "interface_dipole_eV": "How far joining raises the film's levels against the substrate's, from where a common vacuum level puts them.", "standard_errors": "Rough allowances for tied endings, a field in a slab, charge in r²SCAN's bands or a semimetal's gap on the k-mesh. They aren't statistical, and leave out the method's own error."}, "search": ["the learned potential PET-MAD, with D3's dispersion, relaxed 30 placings of 3 pairs of endings, and has a work of separation of 3.86 J/m² for this one", "Bi₂MoO₆ ends, before relaxing and in one cell of its face, in O₃, O at 0.6 Å, Bi₂O₂ at 1.4 Å, Bi₂Mo₂ at 1.7 Å (the cut goes through a plane of O₆, and leaves it partly filled, with O₃)"], "other_endings": ["in the same DFT with Bi₂MoO₆ ending in another arrangement of the same planes, which ranks 0.17 J/m² behind: electron barrier −0.11 eV, hole barrier 3.15 eV, dipole −1.72 eV and work of separation 3.45 J/m², with a bare ionisation energy of 7.58 eV for Bi₂MoO₆ and La–O nearest across (its joined cell's furthest atom, of O, moved 3.05 Å; less sure, for charge in r²SCAN's own bands, a negative barrier, a rearranged joined cell and the start of a reaction or of mixing)"], "bonding": "shortest distance across 2.22 Å (La–O, the film's atom first); contacts within 1.17 times their covalent radii and 0.7 Å of both atoms' shortest: La–O 23.7 per nm² at 2.22–2.61 Å", "structure": {"cell_A": [[5.473, 0.0, 0.0], [0.0, 16.184, 0.0], [0.0, 0.0, 44.8]], "symbols": "O O O O O O Bi Bi Mo Mo Bi Bi O O O O O O O O O O O O Bi Bi Mo Mo Bi Bi O O O O O O O O O O O O Bi Bi Mo Mo Bi Bi O O O O O O O O O O O O Bi Bi Mo Mo Bi Bi O O O O O O O O O O O O Bi Bi Mo Mo Bi Bi O O O O O O O O O O O O Bi Bi Mo Mo Bi Bi O O O O O O O O O O O O Bi Bi Mo Mo Bi Bi O O O O O O La La La La La La La La La La La La La La La La La La La La La La La La La La La La La La", "substrate_atoms": 126, "positions_from_the_learned_potential_A": [[1.62, 3.78, 7.06], [3.43, 8.18, 7.17], [3.71, 16.05, 7.26], [3.98, 12.14, 7.44], [0.82, 13.6, 7.74], [3.8, 5.36, 7.77], [2.83, 14.69, 8.59], [5.03, 7.14, 7.9], [2.66, 4.1, 8.37], [5.42, 12.18, 8.39], [2.8, 9.57, 8.67], [5.06, 1.06, 8.3], [0.51, 10.44, 8.33], [3.34, 2.44, 8.77], [1.56, 4.74, 9.61], [1.95, 12.26, 9.7], [1.49, 16.1, 9.59], [4.36, 8.05, 9.72], [1.63, 8.14, 9.81], [4.22, 16.12, 9.91], [4.72, 12.56, 10.02], [4.21, 4.49, 10.26], [0.53, 2.42, 10.63], [3.42, 10.36, 10.91], [2.56, 1.27, 10.99], [0.11, 9.26, 11.12], [2.84, 12.1, 11.2], [0.1, 4.11, 11.26], [2.72, 6.79, 11.25], [5.44, 14.88, 11.37], [0.62, 5.87, 11.67], [3.19, 13.9, 11.58], [1.51, 11.81, 12.33], [2.04, 3.73, 12.34], [1.53, 0.03, 12.48], [4.36, 8.11, 12.51], [1.61, 8.12, 12.61], [4.28, 0.02, 12.62], [4.77, 3.78, 12.81], [4.2, 11.85, 12.91], [0.51, 13.89, 13.57], [3.34, 5.83, 13.64], [2.75, 14.92, 13.83], [0.08, 6.83, 13.85], [2.84, 4.06, 13.89], [0.1, 12.13, 13.99], [2.81, 9.36, 14.04], [0.02, 1.27, 14.06], [0.6, 10.36, 14.24], [3.25, 2.29, 14.31], [1.47, 4.33, 14.97], [2.03, 12.4, 15.07], [1.55, 16.16, 15.26], [4.35, 8.06, 15.27], [1.61, 8.06, 15.35], [4.28, 16.16, 15.36], [4.77, 12.4, 15.55], [4.2, 4.33, 15.65], [0.51, 2.29, 16.31], [3.34, 10.36, 16.38], [2.75, 1.27, 16.57], [0.08, 9.36, 16.58], [2.84, 12.13, 16.63], [0.1, 4.06, 16.73], [2.81, 6.83, 16.77], [0.02, 14.92, 16.79], [0.6, 5.83, 16.98], [3.25, 13.89, 17.05], [1.47, 11.85, 17.71], [2.03, 3.78, 17.81], [1.55, 0.02, 18.0], [4.35, 8.12, 18.01], [1.61, 8.12, 18.09], [4.28, 0.02, 18.1], [4.77, 3.78, 18.29], [4.2, 11.85, 18.38], [0.51, 13.89, 19.04], [3.34, 5.83, 19.11], [2.75, 14.92, 19.3], [0.08, 6.83, 19.32], [2.84, 4.06, 19.37], [0.1, 12.13, 19.46], [2.81, 9.36, 19.51], [0.02, 1.27, 19.53], [0.6, 10.36, 19.72], [3.25, 2.29, 19.79], [1.47, 4.33, 20.45], [2.03, 12.4, 20.55], [1.57, 16.17, 20.83], [4.33, 8.11, 20.74], [1.61, 8.04, 20.79], [4.32, 16.1, 20.8], [4.69, 12.44, 21.01], [4.24, 4.3, 21.26], [0.68, 2.29, 21.93], [3.37, 10.4, 22.11], [2.83, 1.32, 22.04], [0.26, 9.28, 22.1], [2.86, 12.1, 22.11], [0.13, 4.0, 22.33], [2.99, 6.87, 22.12], [0.13, 14.95, 22.13], [0.85, 5.62, 22.66], [3.52, 13.66, 22.92], [1.49, 11.89, 23.44], [2.23, 3.67, 23.94], [1.73, 16.03, 23.59], [4.67, 7.75, 23.3], [1.87, 8.23, 23.38], [4.51, 0.15, 23.39], [4.83, 3.66, 23.92], [4.89, 12.95, 25.71], [2.01, 13.27, 25.97], [4.58, 5.47, 26.13], [3.28, 14.92, 24.79], [0.65, 7.07, 24.74], [3.27, 4.01, 25.28], [0.73, 11.7, 25.2], [4.26, 9.5, 25.41], [0.41, 1.07, 25.04], [1.85, 10.73, 26.39], [4.43, 2.76, 26.39], [2.11, 5.19, 26.3], [1.92, 16.15, 26.54], [1.01, 7.19, 28.21], [0.21, 12.07, 28.33], [0.61, 4.09, 37.74], [3.35, 4.09, 35.47], [0.62, 4.1, 32.93], [3.32, 3.89, 30.71], [0.5, 4.18, 27.42], [0.61, 9.48, 37.74], [3.35, 9.48, 35.47], [0.62, 9.5, 32.93], [3.38, 9.55, 30.96], [0.75, 9.54, 27.96], [3.35, 6.78, 37.74], [0.62, 6.79, 35.47], [3.36, 6.8, 32.93], [0.62, 6.68, 30.38], [3.31, 6.84, 27.44], [0.61, 14.87, 37.74], [3.35, 14.88, 35.47], [0.62, 14.89, 32.93], [3.3, 14.98, 30.65], [0.58, 14.48, 27.29], [3.35, 12.18, 37.74], [0.62, 12.18, 35.47], [3.36, 12.2, 32.93], [0.61, 12.34, 30.49], [3.46, 12.07, 27.42], [3.35, 1.39, 37.74], [0.62, 1.39, 35.47], [3.36, 1.41, 32.93], [0.58, 1.17, 30.6], [3.25, 1.33, 27.63]], "relaxed_positions_A": [[1.62, 3.78, 7.06], [3.43, 8.18, 7.17], [3.71, 16.05, 7.26], [3.98, 12.14, 7.44], [0.82, 13.6, 7.74], [3.8, 5.36, 7.77], [2.83, 14.69, 8.59], [5.03, 7.14, 7.9], [2.66, 4.1, 8.37], [5.42, 12.18, 8.39], [2.8, 9.57, 8.67], [5.06, 1.06, 8.3], [0.51, 10.44, 8.33], [3.34, 2.44, 8.77], [1.56, 4.74, 9.61], [1.95, 12.26, 9.7], [1.49, 16.1, 9.59], [4.36, 8.05, 9.72], [1.63, 8.14, 9.81], [4.22, 16.12, 9.91], [4.72, 12.56, 10.02], [4.21, 4.49, 10.26], [0.53, 2.42, 10.63], [3.42, 10.36, 10.91], [2.56, 1.27, 10.99], [0.11, 9.26, 11.12], [2.84, 12.1, 11.2], [0.1, 4.11, 11.26], [2.72, 6.79, 11.25], [5.44, 14.88, 11.37], [0.62, 5.87, 11.67], [3.19, 13.9, 11.58], [1.51, 11.81, 12.33], [2.04, 3.73, 12.34], [1.53, 0.03, 12.48], [4.36, 8.11, 12.51], [1.61, 8.12, 12.61], [4.28, 0.02, 12.62], [4.77, 3.78, 12.81], [4.2, 11.85, 12.91], [0.51, 13.89, 13.57], [3.34, 5.83, 13.64], [2.75, 14.92, 13.83], [0.08, 6.83, 13.85], [2.84, 4.06, 13.89], [0.1, 12.13, 13.99], [2.81, 9.36, 14.04], [0.02, 1.27, 14.06], [0.6, 10.36, 14.24], [3.25, 2.29, 14.31], [1.47, 4.33, 14.97], [2.03, 12.4, 15.07], [1.55, 16.16, 15.26], [4.35, 8.06, 15.27], [1.61, 8.06, 15.35], [4.28, 16.16, 15.36], [4.77, 12.4, 15.55], [4.2, 4.33, 15.65], [0.51, 2.29, 16.31], [3.34, 10.36, 16.38], [2.75, 1.27, 16.57], [0.08, 9.36, 16.58], [2.84, 12.13, 16.63], [0.1, 4.06, 16.73], [2.81, 6.83, 16.77], [0.02, 14.92, 16.79], [0.6, 5.83, 16.98], [3.25, 13.89, 17.05], [1.47, 11.85, 17.71], [2.03, 3.78, 17.81], [1.55, 0.02, 18.0], [4.35, 8.12, 18.01], [1.61, 8.12, 18.09], [4.28, 0.02, 18.1], [4.77, 3.78, 18.29], [4.2, 11.85, 18.38], [0.51, 13.89, 19.04], [3.34, 5.83, 19.11], [2.75, 14.92, 19.3], [0.08, 6.83, 19.32], [2.84, 4.06, 19.37], [0.1, 12.13, 19.46], [2.81, 9.36, 19.51], [0.02, 1.27, 19.53], [0.6, 10.36, 19.72], [3.25, 2.29, 19.79], [1.47, 4.33, 20.45], [2.03, 12.4, 20.55], [1.57, 16.16, 20.81], [4.33, 8.11, 20.72], [1.61, 8.04, 20.78], [4.32, 16.11, 20.8], [4.66, 12.39, 21.0], [4.23, 4.31, 21.22], [0.68, 2.28, 21.91], [3.38, 10.36, 22.13], [2.82, 1.24, 22.1], [0.26, 9.28, 22.13], [2.9, 12.06, 22.09], [0.13, 4.0, 22.3], [2.98, 6.83, 22.08], [0.14, 14.94, 22.15], [0.89, 5.58, 22.64], [3.54, 13.64, 22.91], [1.48, 11.87, 23.42], [2.21, 3.65, 24.04], [1.73, 15.97, 23.57], [4.67, 7.68, 23.23], [1.89, 8.17, 23.39], [4.5, 0.1, 23.4], [4.8, 3.73, 23.88], [4.9, 13.0, 25.79], [1.99, 13.26, 25.95], [4.56, 5.47, 26.13], [3.28, 14.87, 24.77], [0.6, 7.06, 24.71], [3.28, 4.13, 25.32], [0.74, 11.77, 25.18], [4.27, 9.54, 25.39], [0.38, 1.02, 25.19], [1.8, 10.74, 26.36], [4.35, 2.76, 26.27], [2.07, 5.31, 26.29], [2.02, 16.1, 26.46], [1.06, 7.25, 28.27], [0.28, 12.12, 28.4], [0.58, 4.08, 37.95], [3.32, 4.09, 35.68], [0.59, 4.1, 33.14], [3.39, 3.96, 30.77], [0.52, 4.13, 27.4], [0.58, 9.48, 37.95], [3.32, 9.48, 35.68], [0.59, 9.5, 33.14], [3.36, 9.47, 31.02], [0.73, 9.59, 28.01], [3.32, 6.78, 37.95], [0.59, 6.78, 35.68], [3.33, 6.8, 33.14], [0.6, 6.62, 30.42], [3.32, 6.89, 27.5], [0.58, 14.87, 37.95], [3.32, 14.88, 35.68], [0.59, 14.89, 33.14], [3.33, 15.03, 30.75], [0.63, 14.5, 27.39], [3.32, 12.17, 37.95], [0.59, 12.18, 35.68], [3.33, 12.19, 33.14], [0.66, 12.3, 30.59], [3.44, 12.08, 27.45], [3.32, 1.38, 37.95], [0.59, 1.39, 35.68], [3.33, 1.4, 33.14], [0.58, 1.38, 30.66], [3.2, 1.36, 27.66]], "largest_force_eV_per_A": 0.069}, "notes_on_the_results": {"warnings": ["Bi₂MoO₆'s bare levels, and so the dipole, are those of its partly filled plane, and may be far from a real surface's. So may the line-up, where the crystals hardly bond.", "The Fermi level has reached r²SCAN's own conduction band, whose carriers hold it back, so the barriers are less sure. The edges are read just behind the relaxed atoms.", "A negative barrier's size isn't reliable, since the edges were corrected after the charge had settled, and the k-mesh misses the band's extremum. It means that there is little or no barrier, and that the other is about the gap.", "The joined cell has rearranged, moving an atom of O in Bi₂MoO₆ by 2.4 Å, and another search could end elsewhere.", "The crystals have begun to react or mix, and the values include that. These atoms have lost at least half of their shortest bonds to their own crystal, and are bonded to the other: 1 Bi of Bi₂MoO₆ (from O to La), 1 O of Bi₂MoO₆ (from Bi to La) and 1 O of Bi₂MoO₆ (from Mo to La)."]}, "run_times": ["structure search with the learned potential PET-MAD and D3 (156 atoms): 1,154 s on 16 vCPUs (AMD EPYC).", "r²SCAN+rVV10 potentials and edges of a bulk crystal in our DFT code (36 atoms): 11 s on 16 vCPUs (AMD EPYC).", "HSE06 band edges of a bulk crystal in our DFT code (36 atoms): 47 s on 60 vCPUs (AMD EPYC).", "r²SCAN+rVV10 relaxation of a slab in our DFT code, 5 runs (126 to 156 atoms): 200 to 2,932 s each on 16 vCPUs (AMD EPYC).", "r²SCAN+rVV10 single point of a slab in our DFT code, 4 runs (126 to 156 atoms): 146 to 420 s each on 16 vCPUs (AMD EPYC, Intel Xeon).", "r²SCAN+rVV10 relaxation of a slab in our DFT code (30 atoms): 216 s on 16 vCPUs (AMD EPYC).", "r²SCAN+rVV10 single point of a slab in our DFT code (30 atoms): 177 s on 16 vCPUs (Intel Xeon)."]}